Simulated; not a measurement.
{"formula": "Mo3CoPtN", "space_group": "P2_13", "property": "magnetic ground state among collinear orders", "method": {"name": "r²SCAN", "program": "dft", "known_error": "On metals of V to Ni other than oxides and halides in our tests, it told rightly whether a magnet has a net moment or is an antiferromagnet in 82 of 96, made strong magnets' net moments 14% too large on average, and gave moments to 13 of 22 that have no magnetic order. Its competing phases and elements may have used any of our builds. Put on one zero, their energies agreed within 0.13 meV per atom in nine of ten, but about one magnetic run in fifty ended in another state."}, "notes": ["The moments are spins alone, and a site's is that within a sphere whose radius is about 0.4 of its atom's shortest bond.", "The values with spin–orbit coupling rest on a further run, with no atom moved and the spins started along c. All the others leave it out.", "Moments that are too large can reverse the polarisation's sign, as they do in iron.", "In our tests r²SCAN made most magnetic metals' net moments too large, a few by over half. A weak moment can be several times too large, and even a large one may not be real."], "caution": "Some of these results are doubtful; see the notes after them.", "structure": {"cell": {"a": 6.746}, "sites": [["Mo", "12b", 0.0403, 0.1275, 0.8055], ["Co", "4a", 0.1858, 0.1858, 0.1858], ["Pt", "4a", 0.5635, 0.5635, 0.5635], ["N", "4a", 0.874, 0.874, 0.874]], "relaxed_in": "r²SCAN", "starting_structure": "a guess, made by putting other elements into another crystal's structure, and relaxing or resizing it with learned potentials"}, "values": {"magnetic_order": "ferromagnetic", "kind_of_order_is_decided_in_this_method": true, "net_moment_μB_per_formula_unit": 1.56, "magnetisation_T": 0.24, "site_moments_μB": {"Co": 1.72, "Pt": 0.07}, "spin_polarisation_at_fermi_level_percent": -26, "with_spin_orbit": {"sizes_of_spin_moments_μB": {"Co": 1.7}, "net_spin_moment_μB_per_formula_unit": 1.48}, "without_it_on_the_same_k_points": {"sizes_of_spin_moments_μB": {"Co": 1.71}, "net_spin_moment_μB_per_formula_unit": 1.49}, "list_of_orders": [{"order": "parallel spins", "energy_meV_per_magnetic_atom": 0}, {"order": "spins opposed in 1/3 of the Co–Co pairs at 4.29 Å, 2/3 at 5.49 Å and 2/3 at 6.75 Å", "energy_meV_per_magnetic_atom": 7.9}, {"order": "spins opposed in half of the Co–Co pairs at 4.29 Å, half at 5.49 Å and all at 6.75 Å", "energy_meV_per_magnetic_atom": 20}, {"order": "spins opposed in 2/3 of the Co–Co pairs at 4.29 Å, 1/3 at 5.49 Å and 1/3 at 6.75 Å", "energy_meV_per_magnetic_atom": 28}]}, "ground_state": {"method": "r²SCAN", "program": "dft", "energy_above_hull_meV_per_atom": 0}, "notes_on_the_results": {"notes": ["By their coarse meshes of k-points, the list's energies can be several meV off.", "The polarisation is averaged over about 0.1 eV, and is negative since it favours the minority spin.", "This is the lowest state found from eight collinear starts. The list's distances and energies, per Co, are from rougher runs with fewer k-points, on the structure relaxed from parallel spins. With the two compared states relaxed and with the full k-points, the best other state lies 4.2 meV per Co higher. The list leaves out further states, from +29 up."]}}